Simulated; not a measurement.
{"series": "Adsorption of compounds of Ru on fluorinated monoclinic HfO₂(-111), with 18.3 F per nm²", "what_changes": "the ligands", "about": "These values are gathered from the members' own records, and the series may have further members that aren't given here. A pair of members is compared in the methods that have both. The methods disagree on it if two put it in opposite orders, each by more than any stated margin, and it's otherwise too close to tell if one is within that margin. Signs are counted likewise. A percentage is null where the mean size is within the margin. Agreement between methods doesn't show that they're right.", "quantities": [{"quantity": "adsorption energy, in eV", "methods_and_checks": ["Plane-wave PAW DFT, with one adsorbate in a periodic slab's cell. A learned potential proposed the poses, r²SCAN+rVV10 relaxed the best, and the other functionals took its lowest structure, which they relaxed again on metals and left as it was elsewhere, so another form may be lower in them. Each value is for the lowest structure found in which the adsorbate stays whole, counted from the clean slab and the free adsorbate, and is negative for binding. A member that reacted in every start, or in effect in its lowest structure, is missing. Reactions weren't searched for and no barrier was calculated, so a member with no remark on a lower product may be only metastable too. Members can also differ in their cell, as each one's coverage shows, and unlike surfaces in their slab's thickness and in how fully they're ended."], "members": [{"member": "RuO4", "note": "0.8 per nm²; O bonded to the surface's Hf at 2.33 Å, with 1 Hf–F bond of the slab opened; counted from a metastable form of the clean slab; its class is unchecked against measurements", "r²SCAN+rVV10": -0.7, "rev-vdW-DF2": -0.44, "RPBE-D3": -0.37, "HSE06-D3": -0.75, "ωB97M-V": -0.68}, {"member": "RuCp2", "note": "0.8 per nm²; no bond to the surface; counted from a metastable form of the clean slab; its class is unchecked against measurements", "r²SCAN+rVV10": -0.63, "rev-vdW-DF2": -0.45, "RPBE-D3": -0.46, "HSE06-D3": -0.68, "ωB97M-V": -0.67}, {"member": "Ru(EtCp)2", "note": "0.8 per nm²; no bond to the surface, with 1 Hf–F bond of the slab opened; counted from a metastable form of the clean slab; its class is unchecked against measurements", "r²SCAN+rVV10": -0.77, "rev-vdW-DF2": -0.57, "RPBE-D3": -0.61, "HSE06-D3": -0.89, "ωB97M-V": -0.82}], "agreement": {"margin": 0.05, "all methods": {"on_each_member's_sign": {"agree": 3, "disagree": 0}, "on_each_pair's_order": {"agree": 2, "disagree": 1}}, "rev-vdW-DF2 against r²SCAN+rVV10": {"on_each_member's_sign": {"agree": 3, "disagree": 0}, "on_each_pair's_order": {"agree": 2, "disagree": 0, "too_close_to_tell": 1}, "mean_difference": 0.213, "mean_absolute_difference_as_percent_of_the_mean_size": 30.5, "mean_absolute_difference_in_changes_between_members_as_percent_of_their_mean_size": 57.1}, "RPBE-D3 against r²SCAN+rVV10": {"on_each_member's_sign": {"agree": 3, "disagree": 0}, "on_each_pair's_order": {"agree": 2, "disagree": 1}, "mean_difference": 0.22, "mean_absolute_difference_as_percent_of_the_mean_size": 31.4, "mean_absolute_difference_in_changes_between_members_as_percent_of_their_mean_size": 121.4}, "HSE06-D3 against r²SCAN+rVV10": {"on_each_member's_sign": {"agree": 3, "disagree": 0}, "on_each_pair's_order": {"agree": 3, "disagree": 0}, "mean_difference": -0.0733, "mean_absolute_difference_as_percent_of_the_mean_size": 10.5, "mean_absolute_difference_in_changes_between_members_as_percent_of_their_mean_size": 50.0}, "ωB97M-V against r²SCAN+rVV10": {"on_each_member's_sign": {"agree": 3, "disagree": 0}, "on_each_pair's_order": {"agree": 2, "disagree": 0, "too_close_to_tell": 1}, "mean_difference": -0.0233, "mean_absolute_difference_as_percent_of_the_mean_size": 5.2, "mean_absolute_difference_in_changes_between_members_as_percent_of_their_mean_size": 50.0}}}]}